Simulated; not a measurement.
{"material": "Pnma GdScO₃(110) on R-3 CaPdF₆(01-12)", "family": "junctions of semiconductors and insulators", "design": {"substrate": "CaPdF6", "film": "GdScO3", "fit": 1}, "method": "One abrupt interface between two stoichiometric slabs in vacuum, at 0 K, with the film strained to the substrate. Indices are on the axes of each space group's standard setting. Each crystal was relaxed beforehand in r²SCAN+rVV10 in VASP. The learned potential PET-MAD ranked its faces and endings, and with D3 chose the arrangement, and but for magnetic metals and some other magnets set the film's thinning and inner displacements and each slab's far face, which DFT holds as they are. r²SCAN+rVV10 in our DFT code (PAW, 480 eV, dipole correction) relaxed up to 6 Å on each side of the interface, and the same atoms of each slab alone, for up to three pairs of endings. The values are those of the pair with the highest work of separation less the cost of its two cuts, which is the potential's less what the bare slabs gain in DFT. Band edges are those of the unstrained bulk crystals in HSE06, plus any spin–orbit shift from r²SCAN in VASP, lined up by the atoms' potentials in each slab's middle, and followed to the interface along any field there.", "check_against_measurements": {"summary": "The valence offsets were compared with published measurements on 103 pairs, whatever face was measured, and the conduction offsets on 40, many of them derived from measured gaps. They were 0.91 and 0.93 eV off (root mean square). Half of the valence offsets were within 0.38 eV, but 19 missed by over 1 eV, and the worst by 3.9 eV. Sorted afterwards, those with a face that is said to be made neutral by a partly filled plane, or with a warning of a field, did no better than predicting no change, and those with a gap of over 6 eV were about 1.2 eV off. The work and the dipole are unchecked. About a fifth of the library was added after this comparison: most of its magnets, ordered alloys and semimetals, every crystal of over 24 atoms, and those with Pr, Nd or a noble gas.", "properties": {"valence offset": {"bar": "missed, with a mean error in a change of 0.92 eV, against a bar of 0.35 and 1.76 for predicting no change", "least_change_taken_as_resolved": "0.95 eV"}, "conduction offset": {"bar": "missed, with a mean error in a change of 0.70 eV, against a bar of 0.35 and 1.42 for predicting no change", "least_change_taken_as_resolved": "0.95 eV"}}}, "known_limit": "Where our DFT code holds a lanthanide's 4f shell in the core, it uses pslibrary's PAW files with an added f projector. That projector was set by agreement with VASP, so a repeat in VASP isn't wholly independent. Our DFT code often warns that a k-mesh, which is shifted off Γ, lacks the crystal's symmetry. For 107 bulk crystals with that warning, the HSE06 gaps were within 0.1 eV of VASP's. Its effect on the slabs is untested.", "warnings": ["The 4f electrons of Gd are held in the core, as for a trivalent atom, by pslibrary's PAW files with an added f projector that was set by agreement with VASP.", "Nothing tests how far the two crystals would react in time, or whether this interface could be grown. Other faces, endings or oxygen contents can give very different values."], "caution": "Some of these results are doubtful; see the notes after them.", "substrate": {"formula": "CaPdF6", "space_group": "R-3", "lattice_lengths_A": [5.058, 5.058, 14.7], "face": "(01-12)", "cells_in_the_ending": 1, "outer_planes_before_relaxing": "F, F₂ at 1.0 Å, CaPd at 1.7 Å, F₂ at 2.3 Å", "on_the_relaxed_bare_face": "each element's outermost atom lies at a depth of 0.0 Å for F, 1.3 Å for Pd and 1.4 Å for Ca", "hse06_gap_eV": 4.43, "r2scan_rvv10_gap_without_spin_orbit_coupling_eV": 2.65, "spin_orbit_coupling_included": true, "bare_ionisation_energy_eV": 10.04, "bare_electron_affinity_eV": 5.61}, "film": {"formula": "GdScO3", "space_group": "Pnma", "lattice_lengths_A": [5.74, 7.91, 5.451], "face": "(110)", "cells_in_the_ending": 1, "outer_planes_before_relaxing": "Gd, O₂ at 0.4 Å, O at 0.9 Å, Sc₂ at 1.5 Å (the cut goes through a plane of GdO₄, and leaves it partly filled, with O₂)", "on_the_relaxed_bare_face": "each element's outermost atom lies at a depth of 0.0 Å for O, 0.0 Å for Gd and 1.1 Å for Sc", "note": "The lattice lengths are the unstrained crystal's, and the bare levels the strained film's.", "hse06_gap_eV": 6.28, "r2scan_rvv10_gap_without_spin_orbit_coupling_eV": 5.03, "spin_orbit_coupling_included": true, "bare_ionisation_energy_eV": 6.06, "bare_electron_affinity_eV": -0.22}, "fit": "1 cell of GdScO₃(110) on 2 of CaPdF₆(01-12), with [001] along [01-1-1], in 57.7 Å² and 160 atoms; the film is strained by +4.6% and +3.5% in the plane and −2.2% along its normal", "values": {"valence_offset_eV": 2.91, "conduction_offset_eV": 4.76, "work_of_separation_J_per_m2": 1.01, "shortest_distance_across_A": 2.14, "interface_dipole_eV": -1.07, "alignment": "staggered (type II), with the lower conduction edge in CaPdF₆ and the higher valence edge in GdScO₃"}, "standard_errors": {}, "definitions": {"valence_offset_eV": "The film's valence edge less the substrate's.", "conduction_offset_eV": "The film's conduction edge less the substrate's.", "work_of_separation_J_per_m2": "The energy to part the interface into two relaxed slabs, with the film still strained.", "shortest_distance_across_A": "The shortest distance between an atom of the substrate and one of the film.", "interface_dipole_eV": "How far joining raises the film's levels against the substrate's, from where a common vacuum level puts them."}, "search": ["the learned potential PET-MAD, with D3's dispersion, relaxed 64 placings of 2 pairs of endings, and has a work of separation of 1.55 J/m² for this one", "CaPdF₆ ends, before relaxing and in one cell of its face, in F, F₂ at 1.0 Å, CaPd at 1.7 Å, F₂ at 2.3 Å", "GdScO₃ ends, before relaxing and in one cell of its face, in Gd, O₂ at 0.4 Å, O at 0.9 Å, Sc₂ at 1.5 Å (the cut goes through a plane of GdO₄, and leaves it partly filled, with O₂)", "the potential has no spin, and was given Y in place of Gd"], "other_endings": ["in the same DFT with GdScO₃ ending in O₂, GdO at 0.7 Å, Sc₂ at 1.4 Å, GdO at 2.1 Å (the cut goes through a plane of GdO₃, and leaves it partly filled, with O₂), which ranks 0.12 J/m² behind: valence offset +2.46 eV, conduction offset +4.31 eV, dipole −0.07 eV and work of separation 0.99 J/m², with a bare ionisation energy of 7.51 eV for GdScO₃ and O–Ca nearest across (its joined cell's furthest atom, of O, moved 0.96 Å; less sure, for a field in a slab, next to no gap in the joined cell and a rearranged bare slab)"], "bonding": "shortest distance across 2.14 Å (Sc–F, the film's atom first); contacts within 1.17 times their covalent radii and 0.7 Å of both atoms' shortest: Sc–F 5.2 per nm² at 2.14–2.26 Å, Gd–F 6.9 per nm² at 2.39–2.62 Å, O–Ca 3.5 per nm² at 2.42–2.52 Å", "structure": {"cell_A": [[0.0, 5.704, 0.0], [-10.116, 0.0, 0.0], [0.0, 0.0, 50.4]], "symbols": "F F F Ca Pd F F F F F F Ca Pd F F F F F F Ca Pd F F F F F F Ca Pd F F F F F F Ca Pd F F F F F F Ca Pd F F F F F F Ca Pd F F F F F F Ca Pd F F F F F F Ca Pd F F F F F F Ca Pd F F F Gd O O O Sc Sc O Gd O O O O Gd O Sc Sc O Gd O O O O Gd O Sc Sc O Gd O O O O Gd O Sc Sc O Gd O O O O Gd O Sc Sc O Gd O O O O Gd O Sc Sc O Gd O O O O Gd O Sc Sc O Gd O O O O Gd O Sc Sc O O O Gd", "substrate_atoms": 80, "positions_from_the_learned_potential_A": [[-1.62, 5.68, 6.87], [-4.02, 0.58, 7.88], [-3.2, 3.66, 7.86], [-4.96, 2.44, 8.63], [-2.48, 5.33, 8.5], [-1.78, 1.29, 9.14], [-0.94, 4.36, 9.11], [-3.33, 4.96, 10.22], [-4.17, 2.14, 10.66], [-1.53, 2.76, 11.65], [-0.69, 0.16, 11.7], [-2.53, 4.68, 12.33], [-5.06, 1.83, 12.33], [-4.37, 3.51, 12.94], [-3.51, 0.91, 12.99], [-0.86, 1.52, 14.01], [-1.67, 4.38, 14.4], [-4.07, 4.99, 15.43], [-3.22, 2.39, 15.48], [-5.06, 1.22, 16.09], [-2.53, 4.07, 16.09], [-1.84, 0.04, 16.7], [-0.99, 3.15, 16.75], [-3.38, 3.76, 17.77], [-4.2, 0.92, 18.17], [-1.54, 1.53, 19.19], [-0.69, 4.64, 19.24], [-2.51, 3.46, 19.75], [-5.06, 0.59, 19.85], [-4.26, 2.21, 20.57], [-3.58, 5.31, 20.7], [-0.77, 0.31, 21.6], [-1.16, 3.71, 23.2], [-3.77, 3.59, 23.39], [-2.48, 1.01, 23.53], [-4.42, 5.69, 23.13], [-2.32, 2.9, 24.49], [-1.83, 4.83, 25.47], [-0.83, 2.04, 25.33], [-3.51, 1.96, 25.88], [-6.68, 5.68, 6.87], [-9.08, 0.58, 7.88], [-8.26, 3.66, 7.86], [-10.02, 2.44, 8.63], [-7.54, 5.33, 8.5], [-6.84, 1.29, 9.14], [-6.0, 4.36, 9.11], [-8.38, 4.96, 10.22], [-9.23, 2.14, 10.66], [-6.59, 2.76, 11.65], [-5.75, 0.16, 11.7], [-7.59, 4.68, 12.33], [0.0, 1.83, 12.33], [-9.43, 3.51, 12.94], [-8.57, 0.91, 12.99], [-5.91, 1.52, 14.01], [-6.73, 4.38, 14.4], [-9.13, 4.99, 15.43], [-8.28, 2.39, 15.48], [0.0, 1.22, 16.09], [-7.59, 4.07, 16.09], [-6.9, 0.04, 16.7], [-6.04, 3.15, 16.75], [-8.44, 3.76, 17.77], [-9.26, 0.92, 18.17], [-6.6, 1.53, 19.19], [-5.75, 4.64, 19.24], [-7.64, 3.48, 19.76], [-10.1, 0.62, 19.86], [-9.45, 2.32, 20.47], [-8.51, 5.43, 20.45], [-5.93, 0.18, 21.51], [-6.72, 2.73, 21.7], [-8.7, 4.28, 22.77], [-8.74, 1.5, 23.17], [-0.27, 0.12, 23.98], [-7.51, 2.94, 23.39], [-6.33, 4.45, 23.73], [-6.21, 1.47, 23.9], [-8.34, 3.54, 25.1], [-7.87, 2.88, 43.53], [-9.81, 1.84, 43.53], [-8.06, 4.97, 43.39], [-5.71, 3.54, 43.07], [-6.25, 5.38, 42.43], [-1.12, 2.67, 42.45], [-7.43, 1.55, 41.91], [-9.36, 0.16, 41.8], [-4.52, 0.57, 41.71], [-2.7, 3.65, 41.47], [-1.37, 1.06, 41.36], [-9.84, 3.57, 41.3], [-4.79, 2.69, 41.27], [-6.97, 4.51, 40.79], [-8.01, 2.74, 40.2], [-2.96, 5.52, 40.51], [-9.15, 1.08, 39.76], [-1.22, 2.66, 39.43], [-6.15, 2.03, 39.46], [-4.43, 4.49, 39.28], [-3.22, 1.58, 39.18], [-1.51, 4.86, 38.98], [-6.42, 5.55, 38.93], [-8.66, 3.86, 38.62], [-9.74, 5.6, 38.12], [-4.68, 2.74, 38.12], [-0.74, 1.62, 37.54], [-2.86, 5.67, 37.24], [-7.86, 0.64, 37.24], [-6.19, 3.83, 37.03], [-4.92, 1.01, 36.93], [-3.21, 3.46, 36.73], [-8.25, 2.84, 36.73], [-0.25, 4.49, 36.43], [-1.37, 2.74, 35.85], [-6.43, 5.6, 35.85], [-2.5, 1.0, 35.27], [-4.6, 2.65, 34.97], [-9.64, 2.03, 34.97], [-7.94, 4.48, 34.77], [-6.66, 1.66, 34.67], [-5.0, 4.85, 34.46], [-10.0, 5.52, 34.46], [-1.99, 3.88, 34.16], [-3.11, 5.6, 33.57], [-8.17, 2.74, 33.58], [-4.23, 1.62, 33.0], [-6.35, 5.67, 32.69], [-1.23, 0.64, 32.7], [-9.68, 3.83, 32.48], [-8.41, 1.01, 32.38], [-6.7, 3.46, 32.19], [-1.62, 2.84, 32.18], [-3.74, 4.49, 31.88], [-4.86, 2.74, 31.3], [-9.92, 5.6, 31.3], [-5.99, 1.01, 30.82], [-8.22, 2.68, 30.45], [-2.99, 2.05, 30.49], [-1.24, 4.42, 30.32], [-0.11, 1.68, 30.29], [-8.42, 4.86, 30.02], [-3.23, 5.53, 29.92], [-5.42, 3.89, 29.64], [-6.53, 5.6, 29.14], [-1.51, 2.71, 28.94], [-7.92, 1.43, 28.67], [-9.75, 5.55, 28.17], [-4.64, 0.71, 28.28], [-3.0, 4.0, 28.08], [-1.72, 0.8, 28.13], [-9.97, 3.39, 27.89], [-5.04, 3.04, 27.54], [-7.13, 4.36, 27.51], [-8.34, 2.5, 26.98], [-3.23, 5.68, 26.88], [-8.99, 0.6, 26.2], [-6.5, 1.87, 26.43], [-4.76, 4.82, 25.93], [-6.86, 5.6, 25.72]], "relaxed_positions_A": [[-1.62, 5.68, 6.87], [-4.02, 0.58, 7.88], [-3.2, 3.66, 7.86], [-4.96, 2.44, 8.63], [-2.48, 5.33, 8.5], [-1.78, 1.29, 9.14], [-0.94, 4.36, 9.11], [-3.33, 4.96, 10.22], [-4.17, 2.14, 10.66], [-1.53, 2.76, 11.65], [-0.69, 0.16, 11.7], [-2.53, 4.68, 12.33], [-5.06, 1.83, 12.33], [-4.37, 3.51, 12.94], [-3.51, 0.91, 12.99], [-0.86, 1.52, 14.01], [-1.67, 4.38, 14.4], [-4.07, 4.99, 15.43], [-3.22, 2.39, 15.48], [-5.06, 1.22, 16.09], [-2.53, 4.07, 16.09], [-1.84, 0.04, 16.7], [-0.99, 3.15, 16.75], [-3.38, 3.76, 17.77], [-4.2, 0.92, 18.17], [-1.54, 1.53, 19.19], [-0.69, 4.64, 19.24], [-2.49, 3.45, 19.85], [-5.05, 0.59, 19.86], [-4.28, 2.23, 20.51], [-3.51, 5.35, 20.55], [-0.8, 0.3, 21.55], [-1.22, 3.78, 23.13], [-3.84, 3.56, 23.29], [-2.48, 1.0, 23.44], [-4.46, 5.67, 23.47], [-2.37, 2.9, 24.43], [-1.91, 4.86, 25.43], [-0.86, 2.09, 25.28], [-3.56, 1.94, 25.78], [-6.68, 5.68, 6.87], [-9.08, 0.58, 7.88], [-8.26, 3.66, 7.86], [-10.02, 2.44, 8.63], [-7.54, 5.33, 8.5], [-6.84, 1.29, 9.14], [-6.0, 4.36, 9.11], [-8.38, 4.96, 10.22], [-9.23, 2.14, 10.66], [-6.59, 2.76, 11.65], [-5.75, 0.16, 11.7], [-7.59, 4.68, 12.33], [0.0, 1.83, 12.33], [-9.43, 3.51, 12.94], [-8.57, 0.91, 12.99], [-5.91, 1.52, 14.01], [-6.73, 4.38, 14.4], [-9.13, 4.99, 15.43], [-8.28, 2.39, 15.48], [0.0, 1.22, 16.09], [-7.59, 4.07, 16.09], [-6.9, 0.04, 16.7], [-6.04, 3.15, 16.75], [-8.44, 3.76, 17.77], [-9.26, 0.92, 18.17], [-6.6, 1.53, 19.19], [-5.75, 4.64, 19.24], [-7.63, 3.49, 19.82], [-10.11, 0.62, 19.86], [-9.49, 2.33, 20.44], [-8.51, 5.47, 20.43], [-5.8, 0.17, 21.55], [-6.78, 2.64, 21.68], [-8.76, 4.2, 22.68], [-8.81, 1.44, 23.12], [-0.32, 0.12, 24.07], [-7.59, 2.9, 23.37], [-6.42, 4.4, 23.71], [-6.31, 1.45, 23.88], [-8.45, 3.53, 25.04], [-7.91, 2.87, 43.54], [-9.85, 1.83, 43.54], [-8.11, 4.96, 43.39], [-5.75, 3.53, 43.08], [-6.29, 5.37, 42.43], [-1.16, 2.65, 42.46], [-7.47, 1.54, 41.92], [-9.41, 0.15, 41.81], [-4.57, 0.56, 41.72], [-2.74, 3.64, 41.48], [-1.42, 1.04, 41.36], [-9.88, 3.56, 41.31], [-4.83, 2.68, 41.28], [-7.01, 4.49, 40.8], [-8.06, 2.73, 40.21], [-3.0, 5.51, 40.52], [-9.19, 1.06, 39.77], [-1.27, 2.64, 39.44], [-6.19, 2.02, 39.47], [-4.47, 4.48, 39.28], [-3.26, 1.57, 39.19], [-1.55, 4.85, 38.99], [-6.46, 5.54, 38.94], [-8.7, 3.85, 38.63], [-9.78, 5.59, 38.13], [-4.72, 2.73, 38.13], [-0.78, 1.61, 37.55], [-2.9, 5.66, 37.24], [-7.9, 0.63, 37.25], [-6.23, 3.82, 37.04], [-4.96, 1.0, 36.94], [-3.26, 3.45, 36.74], [-8.29, 2.83, 36.73], [-0.29, 4.48, 36.44], [-1.41, 2.73, 35.86], [-6.47, 5.59, 35.85], [-2.54, 0.99, 35.28], [-4.65, 2.64, 34.98], [-9.68, 2.01, 34.97], [-7.98, 4.46, 34.77], [-6.7, 1.65, 34.68], [-5.04, 4.84, 34.46], [-10.04, 5.5, 34.47], [-2.03, 3.87, 34.16], [-3.16, 5.59, 33.58], [-8.21, 2.73, 33.58], [-4.27, 1.61, 33.0], [-6.39, 5.66, 32.7], [-1.27, 0.63, 32.71], [-9.72, 3.82, 32.49], [-8.45, 1.0, 32.39], [-6.74, 3.45, 32.2], [-1.67, 2.83, 32.19], [-3.78, 4.48, 31.89], [-4.9, 2.73, 31.31], [-9.96, 5.59, 31.31], [-6.03, 1.04, 30.75], [-8.22, 2.65, 30.47], [-3.05, 2.06, 30.42], [-1.27, 4.43, 30.25], [-0.15, 1.62, 30.21], [-8.45, 4.87, 30.02], [-3.31, 5.51, 29.92], [-5.45, 3.91, 29.64], [-6.61, 5.57, 29.15], [-1.58, 2.72, 28.92], [-7.94, 1.43, 28.59], [-9.84, 5.58, 28.21], [-4.75, 0.7, 28.18], [-3.06, 4.01, 28.03], [-1.82, 0.83, 28.08], [-10.04, 3.39, 27.86], [-5.11, 3.01, 27.56], [-7.18, 4.32, 27.5], [-8.44, 2.51, 26.94], [-3.26, 5.68, 26.86], [-9.1, 0.6, 26.15], [-6.59, 1.92, 26.32], [-4.77, 4.91, 25.75], [-6.96, 5.58, 25.72]], "largest_force_eV_per_A": 0.04}, "notes_on_the_results": {"warnings": ["Alone, the slab of CaPdF₆ carries a field, by which its bare levels were moved 0.13 eV.", "The slab of GdScO₃ carries a field, by which its levels are put 0.14 eV higher at the interface than in its middle. The values are less sure for that.", "In the slab of GdScO₃, the elements' potentials have shifted from the bulk's by amounts that differ by 0.46 eV, and their mean places its edges.", "GdScO₃'s bare levels, and so the dipole, are those of its partly filled plane, and may be far from a real surface's. So may the line-up, where the crystals hardly bond.", "The joined cell has next to no gap in r²SCAN, so the offsets depend on how the states there are filled.", "The joined cell has rearranged, moving an atom of F in CaPdF₆ by 1.4 Å, and another search could end elsewhere.", "Alone, the slab of CaPdF₆ has rearranged, moving an atom of F by 1.4 Å. Its bare levels are that slab's, and the work is measured against it."]}, "run_times": ["structure search with the learned potential PET-MAD and D3 (160 atoms): 370 s on 16 vCPUs (Intel Xeon).", "r²SCAN+rVV10 potentials and edges of a bulk crystal in our DFT code (8 atoms): 11 s on 16 vCPUs (Intel Xeon).", "HSE06 band edges of a bulk crystal in our DFT code (8 atoms): 24 s on 16 vCPUs (AMD EPYC).", "r²SCAN+rVV10 potentials and edges of a bulk crystal in our DFT code (20 atoms): 10 s on 16 vCPUs (AMD EPYC).", "HSE06 band edges of a bulk crystal in our DFT code (20 atoms): 62 s on 60 vCPUs (AMD EPYC).", "r²SCAN+rVV10 relaxation of a slab in our DFT code, 7 runs (80 to 160 atoms): 452 to 22,914 s each on 16 vCPUs (Intel Xeon).", "r²SCAN+rVV10 single point of a slab in our DFT code, 4 runs (80 to 160 atoms): 113 to 5,328 s each on 16 vCPUs (Intel Xeon).", "r²SCAN+rVV10 relaxation of a slab in our DFT code (80 atoms): 106 s on 16 vCPUs (Intel Xeon).", "r²SCAN+rVV10 single point of a slab in our DFT code (80 atoms): 92 s on 16 vCPUs (Intel Xeon)."]}